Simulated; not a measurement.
{"property": "binding of a point defect to a dislocation", "host": "Al", "host_structure": "fcc", "dislocation": "1/2⟨110⟩ edge dislocation", "burgers_vector": "1/2⟨110⟩, 2.84 Å long", "line": "⟨112⟩", "glide_plane": "{111}", "defect": "Pt in place of Al", "series": ["Substitutes for Al, and its vacancy, at the 1/2⟨110⟩ edge dislocation in Al, by defect", "Pt in place of Al at the dislocations of Al, by dislocation", "Substitutional Pt at the 1/2⟨110⟩ edge dislocation in fcc elements, by host"], "definition": "The defect's energy in the perfect crystal less that at its best place found at the core, each over the same cell without it, so that a positive value means attraction. The defect is defined by the atoms added and removed, and may take any shape.", "cell": "A periodic cell of 744 atoms, 9.8 Å long along the line, has two straight dislocations of opposite sign. Each lies 25 Å from the nearest other, and the cell was strained to cancel its mean normal stresses across the line, which leaves shear stresses of up to 0.4 GPa. Like dislocations repeat every 44 Å on a glide plane, which makes a split or spread core narrower than a lone one. One dislocation takes the defect.", "method": "Plane-wave PAW DFT in our DFT code, at 0 K, with no vibrations or spin–orbit coupling. Every run has a cutoff of 330 eV (the middle of its fade, and below the program's default for many elements) and Gaussian smearing of 0.25 eV. PBEsol relaxed the structures, at its own lattice. The values in r²SCAN and RPBE are single points on those, scaled to each one's own volume. Each supercell's energy follows our DFT code's search for lower electronic states, magnetic ones included. The reference is a perfect supercell of 288 atoms with the same length along the line. Forces are under 0.02 eV/Å, with the atoms over 11 Å across the line from the defect held, on a 1×1×2 k-mesh that is shifted by a quarter step. Half-shifted meshes of 2×2×7 and 3×3×7 in the two cells, run from the same moments with no new search, change PBEsol's binding by -0.04 eV, which is added to each method's value. They also decide between places within 0.08 eV.", "search": "At the core the learned potential PET-MAD made 45 relaxations, from unlike sites and from random leaps. DFT relaxed 6 structures: the lowest of those and some sites picked for their strain or bonding. The perfect crystal was searched likewise, with 1 in DFT.", "known_errors": "This kind of calculation narrowly missed its check against measurements. r²SCAN gave 9 of 13 bindings within a factor of 1.5 (median error 18%), while H in Al, N in Fe, O in Ta and Ag in Al were 36 to 70% too weak. Differences between like cases had 13 of 16 signs right, but a median error of 53%, where 50% was allowed. That covers only the hosts Al, Fe, Ni, Cu, Ag, Ta and W. In a test with embedded-atom potentials, this cell bound a vacancy 16% more strongly in Al and 26% more strongly in Cu than a cell over twice as wide. In 5 DFT repeats, a line at least half as long again changed the binding by 0.015 eV (3%) on average. In 11 random cases, a search twice as wide and from another seed changed none by over 0.03 eV (3%). On nine bindings in Al, Cu, Mo and W, eight of them in smaller cells, r²SCAN in VASP differed by 0.012 eV (2%) on average, and by at most 0.035 eV (9%). On 27 in Al, Nb and Ta it differed by 0.029 eV (4%) on average, and most for Fe, whose moments differed too: by 0.12 eV (14%) in Ta, and by 0.23 eV in Nb, where our DFT code found no binding. In 58 tests of r²SCAN, PBEsol and RPBE on small cells, these settings gave forces within 0.5% of those at 600 eV with the default cores.", "binding_energy_eV": {"PBEsol": 0.26, "r²SCAN": 0.26, "RPBE": 0.24}, "agreement": "All find attraction. They span 0.02 eV, or 8% of their mean size.", "by_place": {"about": "PBEsol's binding at each unlike place that it relaxed, on the relaxations' mesh, plus the finer meshes' change of the best place's binding. So the other rows can be 0.1 eV off.", "columns": ["x from the core's middle (Å)", "y", "the clean site's volume (% over the crystal's)", "nearest atoms", "binding (eV)"], "rows": [[-3.4, -1.1, -2.0, "11 Al at 2.63–2.88 Å", 0.26], [-4.8, -1.1, -1.8, "11 Al at 2.63–2.85 Å", 0.25], [4.6, -1.1, -1.9, "11 Al at 2.63–2.86 Å", 0.24], [3.3, -3.5, -2.4, "12 Al at 2.69–3.02 Å", 0.05], [3.4, -12.7, 0.0, "12 Al at 2.77–2.83 Å", 0.01, "between the dislocations"], [-3.1, 1.4, 8.0, "10 Al at 2.60–3.07 Å", -0.09]]}, "structures_in_PBEsol": {"about": "Of the main states. Atoms are given in Å from the guest, with z along the line, and at the core y normal to {111}. The crystal's nearest neighbours are 2.84 Å apart. A Löwdin charge depends on its basis, and suits only a comparison of the two places.", "clean_core": {"atoms_unlike_the_crystal's_by_common_neighbour_analysis_in_4.92_ang_of_line": {"hcp": 7, "other": 8}}, "at_the_core": {"ang_from_the_core's_middle": 3.6, "side": "the extra half-plane's (compressed)", "clean_site's_Voronoi_volume_percent_over_the_crystal's": -2.0, "nearest_atoms": "11 Al at 2.63–2.88 Å", "ang_off_its_site": 0.15, "host_atoms_that_moved_over_0.3_bonds": 0, "Lowdin_charge_e": 0.47, "moment_added_to_the_cell_muB": 0.0, "atoms": ["Pt 0.00 0.00 0.00", "Al 2.62 0.19 -0.12", "Al -2.61 0.30 0.07", "Al 1.32 0.16 2.31", "Al -1.43 -2.14 -0.75", "Al 1.29 -2.23 -0.79", "Al -1.28 0.23 -2.37", "Al -0.62 2.43 1.06", "Al -0.07 -2.20 1.68", "Al -1.33 0.14 2.48", "Al 0.90 2.41 -1.25", "Al 1.34 0.07 -2.55", "Al -2.24 2.64 -1.47", "Al 2.63 2.54 1.29", "Al 2.67 -2.27 1.67", "Al -2.82 -2.11 1.73", "Al -0.07 -2.23 -3.26"]}, "in_the_perfect_crystal": {"nearest_atoms": "12 Al at 2.79–2.80 Å", "ang_off_its_site": 0.0, "host_atoms_that_moved_over_0.3_bonds": 0, "Lowdin_charge_e": 0.47, "moment_added_to_the_cell_muB": 0.0, "atoms": ["Pt 0.00 0.00 0.00", "Al 2.79 0.00 0.00", "Al -2.79 0.00 0.00", "Al 0.00 2.28 -1.62", "Al -1.40 -2.28 -0.81", "Al 0.00 -2.28 1.62", "Al 1.40 2.28 0.81", "Al 1.39 -2.29 -0.81", "Al -1.40 0.00 -2.42", "Al 1.40 0.00 2.42", "Al -1.39 2.29 0.81", "Al 1.39 0.00 -2.43", "Al -1.39 0.00 2.43", "Al 2.85 -2.33 1.64", "Al -2.85 2.33 -1.64", "Al 2.85 2.33 -1.65", "Al -2.85 -2.33 1.65", "Al 0.00 -2.32 -3.30", "Al 0.00 2.32 3.31"]}}, "run_times": ["PBEsol relaxation of the host alone in the dipole's cell, with a search for lower electronic states, in our DFT code (744 atoms): 41 s on one H100.", "a search of a defect's sites and shapes, with the learned potential PET-MAD, 2 runs (288 to 744 atoms): 70 to 178 s each on 16 vCPUs (AMD EPYC).", "PBEsol relaxation of the defect in the dipole's cell, with a search for lower electronic states, in our DFT code, 6 runs (744 atoms): 47 to 49 s each on one H100.", "PBEsol single point of the host alone in the dipole's cell, on a finer mesh, in our DFT code (744 atoms): 31 s on one H100.", "PBEsol single point of the defect in the dipole's cell, on a finer mesh, in our DFT code, 3 runs (744 atoms): 34 to 35 s each on one H100.", "r²SCAN single point of the defect in the dipole's cell, with a search for lower electronic states, in our DFT code (744 atoms): 60 s on one H100.", "r²SCAN single point of the host alone in the dipole's cell, with a search for lower electronic states, in our DFT code (744 atoms): 47 s on one H100.", "RPBE single point of the defect in the dipole's cell, with a search for lower electronic states, in our DFT code (744 atoms): 38 s on one H100.", "RPBE single point of the host alone in the dipole's cell, with a search for lower electronic states, in our DFT code (744 atoms): 30 s on one H200.", "PBEsol relaxation of the host alone in the perfect supercell, with a search for lower electronic states, in our DFT code (288 atoms): 209 s on 8 vCPUs (AMD EPYC).", "PBEsol relaxation of the defect in the perfect supercell, with a search for lower electronic states, in our DFT code (288 atoms): 522 s on 8 vCPUs (Intel Xeon).", "PBEsol single point of the host alone in the perfect supercell, on a finer mesh, in our DFT code (288 atoms): 161 s on 32 vCPUs (AMD EPYC).", "PBEsol single point of the defect in the perfect supercell, on a finer mesh, in our DFT code (288 atoms): 596 s on 32 vCPUs (Intel Xeon).", "r²SCAN single point of the defect in the perfect supercell, with a search for lower electronic states, in our DFT code (288 atoms): 1,646 s on 8 vCPUs (Intel Xeon).", "r²SCAN single point of the host alone in the perfect supercell, with a search for lower electronic states, in our DFT code (288 atoms): 309 s on 8 vCPUs (AMD EPYC).", "RPBE single point of the defect in the perfect supercell, with a search for lower electronic states, in our DFT code (288 atoms): 1,106 s on 8 vCPUs (Intel Xeon).", "RPBE single point of the host alone in the perfect supercell, with a search for lower electronic states, in our DFT code (288 atoms): 231 s on 8 vCPUs (AMD EPYC)."]}